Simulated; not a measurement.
{"material": "Pm-3m LaAlO₃(110) on I-42m Cu₂CdSnS₄(001)", "family": "junctions of semiconductors and insulators", "design": {"substrate": "Cu2CdSnS4", "film": "LaAlO3 Pm-3m", "fit": 1}, "method": "One abrupt interface between two stoichiometric slabs in vacuum, at 0 K, with the film strained to the substrate. Indices are on the axes of each space group's standard setting. Each crystal was relaxed beforehand in r²SCAN+rVV10 in VASP. The learned potential PET-MAD ranked its faces and endings, and with D3 chose the arrangement, and but for magnetic metals and some other magnets set the film's thinning and inner displacements and each slab's far face, which DFT holds as they are. r²SCAN+rVV10 in our DFT code (PAW, 480 eV, dipole correction) relaxed up to 6 Å on each side of the interface, and the same atoms of each slab alone, for up to three pairs of endings. The values are those of the pair with the highest work of separation less the cost of its two cuts, which is the potential's less what the bare slabs gain in DFT. Band edges are those of the unstrained bulk crystals in HSE06, plus any spin–orbit shift from r²SCAN in VASP, lined up by the atoms' potentials in each slab's middle, and followed to the interface along any field there.", "check_against_measurements": {"summary": "The valence offsets were compared with published measurements on 103 pairs, whatever face was measured, and the conduction offsets on 40, many of them derived from measured gaps. They were 0.91 and 0.93 eV off (root mean square). Half of the valence offsets were within 0.38 eV, but 19 missed by over 1 eV, and the worst by 3.9 eV. Sorted afterwards, those with a face that is said to be made neutral by a partly filled plane, or with a warning of a field, did no better than predicting no change, and those with a gap of over 6 eV were about 1.2 eV off. The work and the dipole are unchecked. About a fifth of the library was added after this comparison: most of its magnets, ordered alloys and semimetals, every crystal of over 24 atoms, and those with Pr, Nd or a noble gas.", "properties": {"valence offset": {"bar": "missed, with a mean error in a change of 0.92 eV, against a bar of 0.35 and 1.76 for predicting no change", "least_change_taken_as_resolved": "0.95 eV"}, "conduction offset": {"bar": "missed, with a mean error in a change of 0.70 eV, against a bar of 0.35 and 1.42 for predicting no change", "least_change_taken_as_resolved": "0.95 eV"}}}, "warnings": ["Nothing tests how far the two crystals would react in time, or whether this interface could be grown. Other faces, endings or oxygen contents can give very different values."], "caution": "Some of these results are doubtful; see the notes after them.", "substrate": {"formula": "Cu2CdSnS4", "space_group": "I-42m", "lattice_lengths_A": [5.559, 5.559, 10.857], "face": "(001)", "cells_in_the_ending": 1, "outer_planes_before_relaxing": "Cu, S₂ at 1.2 Å, CdSn at 2.7 Å (the cut goes through a plane of Cu₂, and leaves it partly filled, with Cu)", "on_the_relaxed_bare_face": "each element's outermost atom lies at a depth of 0.0 Å for Cu, 0.1 Å for S, 1.6 Å for Cd and 1.6 Å for Sn", "hse06_gap_eV": 1.07, "r2scan_rvv10_gap_without_spin_orbit_coupling_eV": 0.29, "spin_orbit_coupling_included": true, "bare_ionisation_energy_eV": 5.59, "bare_electron_affinity_eV": 4.52}, "film": {"formula": "LaAlO3", "space_group": "Pm-3m", "lattice_lengths_A": [3.775, 3.775, 3.775], "face": "(110)", "cells_in_the_ending": 1, "outer_planes_before_relaxing": "O, LaAlO at 1.3 Å, O₂ at 2.7 Å (the cut goes through a plane of O₂, and leaves it partly filled, with O)", "on_the_relaxed_bare_face": "each element's outermost atom lies at a depth of 0.0 Å for O, 0.9 Å for La and 1.0 Å for Al", "note": "The lattice lengths are the unstrained crystal's, and the bare levels the strained film's.", "hse06_gap_eV": 4.87, "r2scan_rvv10_gap_without_spin_orbit_coupling_eV": 4.0, "spin_orbit_coupling_included": true, "bare_ionisation_energy_eV": 7.42, "bare_electron_affinity_eV": 2.55}, "fit": "3 cells of LaAlO₃(110) on 2 of Cu₂CdSnS₄(001), with [1-10] along [100], in 61.8 Å² and 185 atoms; the film is strained by +4.1% and −1.8% in the plane and +0.1% along its normal", "values": {"valence_offset_eV": -2.62, "conduction_offset_eV": 1.18, "work_of_separation_J_per_m2": 0.62, "shortest_distance_across_A": 2.02, "interface_dipole_eV": -0.8, "alignment": "straddling (type I), with the lower conduction edge in Cu₂CdSnS₄ and the higher valence edge in Cu₂CdSnS₄"}, "standard_errors": {}, "definitions": {"valence_offset_eV": "The film's valence edge less the substrate's.", "conduction_offset_eV": "The film's conduction edge less the substrate's.", "work_of_separation_J_per_m2": "The energy to part the interface into two relaxed slabs, with the film still strained.", "shortest_distance_across_A": "The shortest distance between an atom of the substrate and one of the film.", "interface_dipole_eV": "How far joining raises the film's levels against the substrate's, from where a common vacuum level puts them."}, "search": ["the learned potential PET-MAD, with D3's dispersion, relaxed 32 placings, and has a work of separation of 0.68 J/m² for this one", "Cu₂CdSnS₄ ends, before relaxing and in one cell of its face, in Cu, S₂ at 1.2 Å, CdSn at 2.7 Å (the cut goes through a plane of Cu₂, and leaves it partly filled, with Cu)", "LaAlO₃ ends, before relaxing and in one cell of its face, in O, LaAlO at 1.3 Å, O₂ at 2.7 Å (the cut goes through a plane of O₂, and leaves it partly filled, with O)"], "other_endings": [], "bonding": "shortest distance across 2.02 Å (O–Cu, the film's atom first); contacts within 1.17 times their covalent radii and 0.7 Å of both atoms' shortest: O–Cu 3.2 per nm² at 2.02–2.05 Å, La–S 3.2 per nm² at 3.24–3.51 Å", "structure": {"cell_A": [[5.559, 0.0, 0.0], [0.0, 11.118, 0.0], [0.0, 0.0, 60.48]], "symbols": "Cu S S Cd Sn S S Cu Cu S S Cd Sn S S Cu Cu S S Cd Sn S S Cu Cu S S Cd Sn S S Cu Cu S S Cd Sn S S Cu Cu S S Cd Sn S S Cu Cu S S Cd Sn S S Cu Cu S S Cd Sn S S Cu Cu S S Cd Sn S S Cu Cu S S Cd Sn S S Cu O La Al O O O La Al O O O La Al O O O La Al O O O La Al O O O La Al O O O La Al O O O La Al O O O La Al O O O La Al O O O La Al O O O La Al O O O La Al O O O La Al O O O La Al O O O La Al O O O La Al O O O La Al O O O La Al O O O La Al O O O La Al O O", "substrate_atoms": 80, "positions_from_the_learned_potential_A": [[0.0, 2.79, 7.66], [4.01, 1.35, 7.74], [1.57, 4.21, 7.74], [0.0, 5.56, 9.24], [2.78, 2.78, 9.27], [1.44, 1.43, 10.8], [4.13, 4.12, 10.8], [2.78, 5.55, 11.97], [0.0, 2.77, 11.98], [1.34, 4.22, 13.17], [4.22, 1.34, 13.17], [2.78, 2.78, 14.69], [5.56, 5.56, 14.69], [4.22, 4.22, 16.21], [1.34, 1.34, 16.21], [5.56, 2.78, 17.41], [2.78, 5.56, 17.41], [4.12, 1.44, 18.6], [1.44, 4.12, 18.6], [5.56, 5.56, 20.12], [2.78, 2.78, 20.12], [1.44, 1.44, 21.64], [4.12, 4.12, 21.64], [2.78, 5.56, 22.84], [5.56, 2.78, 22.84], [1.34, 4.22, 24.03], [4.22, 1.34, 24.03], [2.78, 2.78, 25.55], [5.56, 5.56, 25.55], [4.22, 4.22, 27.07], [1.34, 1.34, 27.07], [5.52, 2.74, 28.26], [2.78, 5.56, 28.26], [4.16, 1.4, 29.51], [1.41, 4.11, 29.38], [5.51, 11.09, 31.19], [2.77, 2.81, 30.92], [1.54, 1.46, 32.49], [3.92, 4.21, 32.5], [0.15, 3.08, 32.98], [0.0, 8.34, 7.66], [4.01, 6.9, 7.74], [1.57, 9.77, 7.74], [0.0, 11.12, 9.24], [2.78, 8.34, 9.27], [1.44, 6.99, 10.8], [4.13, 9.68, 10.8], [2.78, 11.11, 11.97], [0.0, 8.33, 11.98], [1.34, 9.78, 13.17], [4.22, 6.9, 13.17], [2.78, 8.34, 14.69], [5.56, 11.12, 14.69], [4.22, 9.78, 16.21], [1.34, 6.9, 16.21], [5.56, 8.34, 17.41], [2.78, 11.12, 17.41], [4.12, 7.0, 18.6], [1.44, 9.68, 18.6], [5.56, 11.12, 20.12], [2.78, 8.34, 20.12], [1.44, 7.0, 21.64], [4.12, 9.68, 21.64], [2.78, 11.12, 22.84], [5.56, 8.34, 22.84], [1.34, 9.78, 24.03], [4.22, 6.9, 24.03], [2.78, 8.34, 25.55], [5.56, 11.12, 25.55], [4.22, 9.78, 27.07], [1.34, 6.9, 27.07], [0.05, 8.38, 28.25], [2.78, 0.0, 28.3], [4.15, 7.02, 29.38], [1.39, 9.74, 29.51], [5.47, 5.48, 30.93], [2.78, 8.31, 30.9], [1.58, 6.79, 32.29], [3.96, 9.61, 32.58], [5.55, 8.2, 32.97], [0.68, 4.0, 52.82], [1.69, 2.14, 51.85], [4.7, 4.0, 51.8], [4.34, 2.14, 51.98], [3.06, 4.0, 50.61], [0.2, 3.99, 50.32], [4.41, 2.14, 49.14], [1.68, 3.99, 49.15], [1.73, 2.14, 49.16], [0.36, 3.99, 47.75], [3.12, 3.99, 47.86], [1.68, 2.14, 46.48], [4.46, 4.0, 46.48], [4.46, 2.14, 46.48], [3.07, 4.0, 45.14], [0.29, 4.0, 45.14], [4.46, 2.14, 43.81], [1.68, 4.0, 43.81], [1.68, 2.14, 43.81], [0.29, 4.0, 42.47], [3.07, 4.0, 42.47], [1.68, 2.14, 41.14], [4.46, 4.0, 41.14], [4.46, 2.14, 41.14], [3.11, 4.0, 39.76], [0.34, 4.0, 39.84], [4.41, 2.16, 38.48], [1.66, 3.99, 38.45], [1.73, 2.15, 38.47], [0.2, 3.99, 37.26], [3.03, 3.98, 36.96], [1.71, 2.11, 35.69], [4.65, 4.0, 35.82], [4.35, 2.14, 35.64], [0.62, 4.0, 34.74], [0.68, 7.7, 52.82], [1.69, 5.85, 51.85], [4.7, 7.7, 51.8], [4.34, 5.85, 51.98], [3.06, 7.7, 50.61], [0.2, 7.7, 50.32], [4.41, 5.85, 49.14], [1.68, 7.7, 49.15], [1.73, 5.85, 49.16], [0.36, 7.7, 47.75], [3.12, 7.7, 47.86], [1.68, 5.85, 46.48], [4.46, 7.7, 46.48], [4.46, 5.85, 46.48], [3.07, 7.7, 45.14], [0.29, 7.7, 45.14], [4.46, 5.85, 43.81], [1.68, 7.7, 43.81], [1.68, 5.85, 43.81], [0.29, 7.7, 42.47], [3.07, 7.7, 42.47], [1.68, 5.85, 41.14], [4.46, 7.7, 41.14], [4.46, 5.85, 41.14], [3.13, 7.71, 39.74], [0.37, 7.71, 39.88], [4.41, 5.83, 38.49], [1.67, 7.69, 38.46], [1.74, 5.84, 38.45], [0.17, 7.66, 37.34], [3.0, 7.66, 36.96], [1.7, 5.84, 35.7], [4.62, 7.7, 35.91], [4.33, 5.85, 35.67], [0.54, 7.76, 34.84], [0.68, 0.29, 52.82], [1.69, 9.56, 51.85], [4.7, 0.29, 51.8], [4.34, 9.55, 51.98], [3.06, 0.29, 50.61], [0.2, 0.29, 50.32], [4.41, 9.56, 49.14], [1.68, 0.29, 49.15], [1.73, 9.55, 49.16], [0.36, 0.29, 47.75], [3.12, 0.29, 47.86], [1.68, 9.55, 46.48], [4.46, 0.29, 46.48], [4.46, 9.55, 46.48], [3.07, 0.29, 45.14], [0.29, 0.29, 45.14], [4.46, 9.55, 43.81], [1.68, 0.29, 43.81], [1.68, 9.55, 43.81], [0.29, 0.29, 42.47], [3.07, 0.29, 42.47], [1.68, 9.55, 41.14], [4.46, 0.29, 41.14], [4.46, 9.55, 41.14], [3.12, 0.28, 39.74], [0.37, 0.28, 39.88], [4.42, 9.56, 38.5], [1.67, 0.3, 38.47], [1.72, 9.56, 38.41], [0.17, 0.34, 37.34], [3.01, 0.34, 36.97], [1.72, 9.57, 35.76], [4.66, 0.29, 35.87], [4.33, 9.56, 35.83], [0.61, 0.22, 34.84]], "relaxed_positions_A": [[0.0, 2.79, 7.66], [4.01, 1.35, 7.74], [1.57, 4.21, 7.74], [0.0, 5.56, 9.24], [2.78, 2.78, 9.27], [1.44, 1.43, 10.8], [4.13, 4.12, 10.8], [2.78, 5.55, 11.97], [0.0, 2.77, 11.98], [1.34, 4.22, 13.17], [4.22, 1.34, 13.17], [2.78, 2.78, 14.69], [5.56, 5.56, 14.69], [4.22, 4.22, 16.21], [1.34, 1.34, 16.21], [5.56, 2.78, 17.41], [2.78, 5.56, 17.41], [4.12, 1.44, 18.6], [1.44, 4.12, 18.6], [5.56, 5.56, 20.12], [2.78, 2.78, 20.12], [1.44, 1.44, 21.64], [4.12, 4.12, 21.64], [2.78, 5.56, 22.84], [5.56, 2.78, 22.84], [1.34, 4.22, 24.03], [4.22, 1.34, 24.03], [2.78, 2.78, 25.55], [5.56, 5.56, 25.55], [4.22, 4.22, 27.07], [1.34, 1.34, 27.07], [5.52, 2.74, 28.25], [2.78, 5.56, 28.25], [4.17, 1.4, 29.51], [1.42, 4.11, 29.38], [5.53, 11.09, 31.18], [2.78, 2.81, 30.92], [1.55, 1.47, 32.51], [3.93, 4.24, 32.5], [0.15, 3.08, 32.99], [0.0, 8.34, 7.66], [4.01, 6.9, 7.74], [1.57, 9.77, 7.74], [0.0, 11.12, 9.24], [2.78, 8.34, 9.27], [1.44, 6.99, 10.8], [4.13, 9.68, 10.8], [2.78, 11.11, 11.97], [0.0, 8.33, 11.98], [1.34, 9.78, 13.17], [4.22, 6.9, 13.17], [2.78, 8.34, 14.69], [5.56, 11.12, 14.69], [4.22, 9.78, 16.21], [1.34, 6.9, 16.21], [5.56, 8.34, 17.41], [2.78, 11.12, 17.41], [4.12, 7.0, 18.6], [1.44, 9.68, 18.6], [5.56, 11.12, 20.12], [2.78, 8.34, 20.12], [1.44, 7.0, 21.64], [4.12, 9.68, 21.64], [2.78, 11.12, 22.84], [5.56, 8.34, 22.84], [1.34, 9.78, 24.03], [4.22, 6.9, 24.03], [2.78, 8.34, 25.55], [5.56, 11.12, 25.55], [4.22, 9.78, 27.07], [1.34, 6.9, 27.07], [0.05, 8.38, 28.25], [2.79, 0.01, 28.28], [4.16, 7.01, 29.38], [1.4, 9.73, 29.5], [5.49, 5.5, 30.92], [2.8, 8.32, 30.9], [1.61, 6.78, 32.31], [3.99, 9.6, 32.59], [5.56, 8.16, 32.95], [0.67, 4.0, 52.85], [1.67, 2.15, 51.88], [4.68, 4.0, 51.83], [4.32, 2.14, 52.01], [3.05, 4.0, 50.65], [0.18, 4.0, 50.35], [4.39, 2.15, 49.18], [1.66, 4.0, 49.18], [1.71, 2.14, 49.2], [0.35, 4.0, 47.78], [3.1, 4.0, 47.89], [1.67, 2.14, 46.51], [4.45, 4.0, 46.51], [4.45, 2.14, 46.51], [3.06, 4.0, 45.18], [0.28, 4.0, 45.18], [4.45, 2.14, 43.84], [1.67, 4.0, 43.84], [1.67, 2.14, 43.84], [0.28, 4.0, 42.51], [3.06, 4.0, 42.51], [1.67, 2.14, 41.17], [4.45, 4.0, 41.17], [4.45, 2.14, 41.17], [3.1, 4.0, 39.78], [0.32, 4.0, 39.88], [4.4, 2.16, 38.5], [1.65, 3.99, 38.48], [1.71, 2.15, 38.5], [0.18, 4.0, 37.29], [3.01, 3.99, 36.97], [1.71, 2.11, 35.68], [4.64, 4.0, 35.85], [4.35, 2.14, 35.68], [0.61, 4.0, 34.77], [0.67, 7.7, 52.85], [1.67, 5.85, 51.88], [4.68, 7.7, 51.83], [4.32, 5.85, 52.01], [3.05, 7.7, 50.65], [0.18, 7.7, 50.35], [4.39, 5.85, 49.18], [1.66, 7.7, 49.18], [1.71, 5.85, 49.2], [0.35, 7.7, 47.78], [3.1, 7.7, 47.89], [1.67, 5.85, 46.51], [4.45, 7.7, 46.51], [4.45, 5.85, 46.51], [3.06, 7.7, 45.18], [0.28, 7.7, 45.18], [4.45, 5.85, 43.84], [1.67, 7.7, 43.84], [1.67, 5.85, 43.84], [0.28, 7.7, 42.51], [3.06, 7.7, 42.51], [1.67, 5.85, 41.17], [4.45, 7.7, 41.17], [4.45, 5.85, 41.17], [3.12, 7.71, 39.77], [0.36, 7.71, 39.91], [4.4, 5.83, 38.51], [1.66, 7.69, 38.49], [1.72, 5.84, 38.48], [0.15, 7.67, 37.37], [2.98, 7.65, 36.98], [1.69, 5.85, 35.7], [4.61, 7.7, 35.94], [4.33, 5.85, 35.7], [0.53, 7.77, 34.87], [0.67, 0.29, 52.85], [1.67, 9.56, 51.88], [4.68, 0.29, 51.83], [4.32, 9.55, 52.01], [3.05, 0.29, 50.65], [0.18, 0.29, 50.35], [4.39, 9.56, 49.18], [1.66, 0.29, 49.18], [1.71, 9.56, 49.2], [0.35, 0.29, 47.78], [3.1, 0.29, 47.89], [1.67, 9.56, 46.51], [4.45, 0.29, 46.51], [4.45, 9.56, 46.51], [3.06, 0.29, 45.18], [0.28, 0.29, 45.18], [4.45, 9.56, 43.84], [1.67, 0.29, 43.84], [1.67, 9.56, 43.84], [0.28, 0.29, 42.51], [3.06, 0.29, 42.51], [1.67, 9.56, 41.17], [4.45, 0.29, 41.17], [4.45, 9.56, 41.17], [3.12, 0.29, 39.77], [0.36, 0.27, 39.91], [4.42, 9.56, 38.52], [1.65, 0.31, 38.49], [1.72, 9.56, 38.44], [0.14, 0.33, 37.37], [2.99, 0.35, 36.99], [1.7, 9.57, 35.79], [4.65, 0.29, 35.9], [4.3, 9.56, 35.86], [0.59, 0.22, 34.87]], "largest_force_eV_per_A": 0.014}, "notes_on_the_results": {"known_limit": "Our DFT code often warns that a k-mesh, which is shifted off Γ, lacks the crystal's symmetry. For 107 bulk crystals with that warning, the HSE06 gaps were within 0.1 eV of VASP's. Its effect on the slabs is untested. ", "warnings": ["Cu₂CdSnS₄'s bare levels, and so the dipole, are those of its partly filled plane, and may be far from a real surface's. So may the line-up, where the crystals hardly bond.", "LaAlO₃'s bare levels, and so the dipole, are those of its partly filled plane, and may be far from a real surface's. So may the line-up, where the crystals hardly bond."]}, "run_times": ["structure search with the learned potential PET-MAD and D3 (185 atoms): 467 s on 16 vCPUs (AMD EPYC).", "r²SCAN+rVV10 potentials and edges of a bulk crystal in our DFT code, 2 runs (5 to 8 atoms): 4 to 5 s each on 16 vCPUs (AMD EPYC).", "HSE06 band edges of a bulk crystal in our DFT code, 2 runs (5 to 8 atoms): 5 to 10 s each on 16 vCPUs (AMD EPYC).", "r²SCAN+rVV10 relaxation of a slab in our DFT code, 3 runs (80 to 185 atoms): 104 to 2,076 s each on 16 vCPUs (Intel Xeon).", "r²SCAN+rVV10 single point of a slab in our DFT code, 3 runs (80 to 185 atoms): 84 to 369 s each on 16 vCPUs (Intel Xeon)."]}